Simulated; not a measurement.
{"series": "Adsorption of the dimethylaminosilanes on Si(100)-(2×1), with one OH and one H on each dimer, and every OH on the same side of the row", "what_changes": "the number of amino groups", "about": "These values are gathered from the members' own records, and the series may have further members that aren't given here. A pair of members is compared in the methods that have both. The methods disagree on it if two put it in opposite orders, each by more than any stated margin, and it's otherwise too close to tell if one is within that margin. Signs are counted likewise. A percentage is null where the mean size is within the margin. Agreement between methods doesn't show that they're right.", "quantities": [{"quantity": "adsorption energy, in eV", "methods_and_checks": ["Plane-wave PAW DFT, with one adsorbate in a periodic slab's cell. A learned potential proposed the poses, r²SCAN+rVV10 relaxed the best, and the other functionals took its lowest structure, which they relaxed again on metals and left as it was elsewhere, so another form may be lower in them. Each value is for the lowest structure found in which the adsorbate stays whole, counted from the clean slab and the free adsorbate, and is negative for binding. A member that reacted in every start, or in effect in its lowest structure, is missing. Reactions weren't searched for and no barrier was calculated, so a member with no remark on a lower product may be only metastable too. Members can also differ in their cell, as each one's coverage shows, and unlike surfaces in their slab's thickness and in how fully they're ended."], "members": [{"member": "SiH4", "note": "0.8 per nm²; no bond to the surface; counted from a metastable form of the clean slab; its class is unchecked against measurements", "r²SCAN+rVV10": -0.26, "rev-vdW-DF2": -0.25, "RPBE-D3": -0.22, "HSE06-D3": -0.33, "ωB97M-V": -0.32}, {"member": "SiH3(NMe2)", "note": "0.8 per nm²; hydrogen-bonded; counted from a metastable form of the clean slab; its class is unchecked against measurements", "r²SCAN+rVV10": -0.62, "rev-vdW-DF2": -0.62, "RPBE-D3": -0.55, "HSE06-D3": -0.67, "ωB97M-V": -0.64}, {"member": "SiH2(NMe2)2", "note": "0.8 per nm²; hydrogen-bonded; counted from a metastable form of the clean slab; its class is unchecked against measurements", "r²SCAN+rVV10": -0.89, "rev-vdW-DF2": -0.84, "RPBE-D3": -0.81, "HSE06-D3": -0.88, "ωB97M-V": -0.88}, {"member": "SiH(NMe2)3", "note": "0.8 per nm²; hydrogen-bonded; counted from a metastable form of the clean slab; its class is unchecked against measurements", "r²SCAN+rVV10": -0.82, "rev-vdW-DF2": -0.79, "RPBE-D3": -0.77, "HSE06-D3": -0.84, "ωB97M-V": -0.83}], "agreement": {"margin": 0.05, "all methods": {"on_each_member's_sign": {"agree": 4, "disagree": 0}, "on_each_pair's_order": {"agree": 5, "disagree": 0, "too_close_to_tell": 1}}, "rev-vdW-DF2 against r²SCAN+rVV10": {"on_each_member's_sign": {"agree": 4, "disagree": 0}, "on_each_pair's_order": {"agree": 5, "disagree": 0, "too_close_to_tell": 1}, "mean_difference": 0.0225, "mean_absolute_difference_as_percent_of_the_mean_size": 3.5, "mean_absolute_difference_in_changes_between_members_as_percent_of_their_mean_size": 8.1}, "RPBE-D3 against r²SCAN+rVV10": {"on_each_member's_sign": {"agree": 4, "disagree": 0}, "on_each_pair's_order": {"agree": 5, "disagree": 0, "too_close_to_tell": 1}, "mean_difference": 0.06, "mean_absolute_difference_as_percent_of_the_mean_size": 9.3, "mean_absolute_difference_in_changes_between_members_as_percent_of_their_mean_size": 6.7}, "HSE06-D3 against r²SCAN+rVV10": {"on_each_member's_sign": {"agree": 4, "disagree": 0}, "on_each_pair's_order": {"agree": 5, "disagree": 0, "too_close_to_tell": 1}, "mean_difference": -0.0325, "mean_absolute_difference_as_percent_of_the_mean_size": 5.8, "mean_absolute_difference_in_changes_between_members_as_percent_of_their_mean_size": 12.9}, "ωB97M-V against r²SCAN+rVV10": {"on_each_member's_sign": {"agree": 4, "disagree": 0}, "on_each_pair's_order": {"agree": 5, "disagree": 0, "too_close_to_tell": 1}, "mean_difference": -0.02, "mean_absolute_difference_as_percent_of_the_mean_size": 3.9, "mean_absolute_difference_in_changes_between_members_as_percent_of_their_mean_size": 10.5}}}]}